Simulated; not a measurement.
{"film": "amorphous InGaZnO₄", "defect": "one added Cl", "series": "Added Cl atoms in amorphous InGaZnO₄, from site to site", "method": "Plane-wave PAW DFT in our DFT code, at the one k-point (¼, ¼, ¼) and at the film's own fixed lattice. r²SCAN found the structures, with the middle of a smooth cutoff at 330 eV in the searches and then at 540 eV. HSE06, DD-PBE0 and HISS are single points at those structures, at 510 eV. DD-PBE0 has 1/ε∞ = 0.276 of exact exchange, by the film's calculated ε∞, and HISS is a double range-separated hybrid. An even number of electrons was relaxed without spin, and then tested for a lower magnetic state in r²SCAN, but not in the hybrids. \"HSE06, relaxed\" is no single point, but has each structure converged again in HSE06. At each charge DFT relaxed starting structures about the site. Where a first round of those gave a form of the wanted sort, with an even number of electrons, a learned potential proposed more. The lowest form of that sort was taken, which needn't be the lowest in the cell. Where hops were searched, it then settled, step by step, into any lower minimum that it reaches with its charge kept, either over less than 0.2 eV or, if that minimum is no hop away, by a way no higher than its lowest hop. The film wasn't annealed about it. Only the ion Cl⁻ was searched, between the film's atoms or in the place of an O that it pushes out. The first starts lay within about 3.5 Å of the chosen O, and were followed wherever they relaxed to. A hop moves the defect by over 1.5 Å, or changes which anions are bonded to each other. It keeps its charge all the way, and in r²SCAN has a barrier back of at least 0.15 eV. Ways on which the charge leaves for a band weren't aimed at, and don't count. A move of under 2.5 Å counts only if the ion both loses a metal and gains one. Changing places with an O was hardly searched. A hop may only cross the void that it's in, and leaving that can take several times as much, so the lowest doesn't show how mobile it is. A hop's barrier is r²SCAN's highest saddle over the start, with no zero-point energy or correction for images. Where it has several, those within 0.1 eV of that one were tested too, and some lower ones, as where its prefactor is large. Its rate adds the waiting time over any of them that lengthens the wait by a quarter or more in some method. An untested one may still be the slowest. A rate is along that one way, and counts no time in any minimum but the start. A hop's end may fall further. A single hop may be undone, so these aren't the activation energies of diffusion. Climbing-image nudged elastic bands (NEBs) ran towards the likeliest neighbouring minima. A saddle was sought at each hump, and any that converged was relaxed down both sides, until saddles, or NEBs with no hump, joined the two ends, or a few rounds had run. The lowest hops found are given, with each sort of end in turn. Rates are from harmonic transition-state theory with quantum modes and no thermal expansion, times Skodje and Truhlar's tunnelling factor for a parabolic barrier. A prefactor is one saddle's rate divided by exp(−barrier/kT), so it includes the zero-point energy, which the barrier leaves out. Every method's rate has r²SCAN's prefactor, in which any other mode within 15 cm⁻¹ of zero counts as 15. The modes are the whole cell's, at the lower cutoff. Structures and charges are r²SCAN's. A way that was still unjoined after a few rounds of NEBs was dropped, unless those put it under every joined hop, in which case more were run. In, Ga and Zn count as bonded to O, F or N within 2.65, 2.35 and 2.5 Å, and to Cl within 0.35 more. Two anions are bonded within 2.1 Å, or 2.3 with Cl. A metal's count of O leaves out an added O₂. Its bond to O is broken or made if it passes that length by 0.15 Å on both sides.", "film's_making": "The film is modelled by 8 cubic, periodic and stoichiometric cells of 168 atoms, with no surface and no hydrogen of their own. A learned potential cooled each from a melt, at 10 K/ps from 1,900 to 700 K, at no pressure. r²SCAN relaxed the cells to zero pressure, though a cube keeps a shear stress of about 1 GPa, and aged them: it put a vacancy (neutral, and +2) or a proton at each O, or a hydride beside each metal atom, relaxed, undid that and relaxed again, and kept any form that was over 0.04 eV lower with no O–O or metal–metal bond. A wider search can still find lower ones. A sputtered or ALD film isn't made so, and its structure may differ.", "known_errors": "At 14 sites of seven such defects in two compositions, r²SCAN's search was repeated with about twice the starts and paths. Two, of F and Cl in an O's place, found lower starts and hadn't ended. Of the others' 14 lowest barriers, eight stayed within 0.05 eV, and six fell, by 3 to 23%, so a lower hop is often missed. Converged again in cells four times as large, in r²SCAN at the lower cutoff, 13 barriers moved by 0.06 eV (root mean square; 4% of their mean), and one of them by about 20%. Another, which moves 26 atoms, didn't converge there. At the same structures, 94 r²SCAN barriers, none of them O₂'s, differed in VASP by 0.05 eV (root mean square; 4% of their mean), and the oxide ion's by 9%. Against the RPA at the same structures, 131 barriers of F, Cl, N₂ and the oxide ion differed by 8% in r²SCAN, 4% in HSE06, 5% in DD-PBE0 and 14% in HISS (root mean squares, over their mean of 1.3 eV). These defects' prefactors weren't tested, and nor was the harmonic approximation.", "lab_check": "We know of no measured barrier or rate that is surely this defect's, so these values are unchecked.", "cell": {"atoms": "In24 Ga24 Zn24 O96", "side_Å": 12.92, "film's_density_g/cm³": 5.84}, "site": "cell 3, site 110, an O that was chosen at random, apart from its cell's others", "charges": [{"charge": "−1", "start": {"it_is": "a chloride ion", "its_anions": [{"atom": "Cl", "its_metals_(and_how_many_O_each_has)": "In at 2.58 Å (5 O)", "Bader_charge_e": -0.7}]}, "search": "21 relaxations at neighbouring places, 33 NEBs and 21 saddles, some of which may be the same", "hops": [{"hop": "Cl moves to another place", "its_move_Å": 2.9, "its_metals": {"kept": "none", "lost": "In", "gained": "Ga"}, "saddles_on_the_way": 1, "film's_change": {"furthest_move": "O by 2.98 Å", "move_over_0.5_Å": "4 O, 1 Cl, 1 In and 1 Zn", "bonds_broken": "1 In–O, 1 Ga–O and 1 Zn–O", "bonds_made": "4 In–O, 1 Ga–O and 1 Zn–O"}, "saddle": {"its_unstable_mode_moves_most": "Cl", "its_anions": [{"atom": "Cl", "its_metals_(and_how_many_O_each_has)": "Ga at 2.36 Å (4 O)", "Bader_charge_e": -0.7}], "atoms_within_3.5_Å_of_the_moving_Cl_xyz": "Cl 0.00 0.00 0.00; Ga 0.13 0.35 2.33; O -0.97 2.21 -1.73; O 1.54 -2.67 0.15; In 0.19 -2.71 -1.49; O 0.43 -1.51 2.69; Zn -2.43 1.91 -0.43; O 0.48 2.14 2.22; Ga -0.01 -2.84 1.50; O -1.66 0.41 2.78; Ga 0.62 2.96 -1.24; O -1.09 -3.10 0.09; O 2.28 2.05 -1.21; O 1.86 -0.98 -2.61", "imaginary_wavenumber_cm⁻¹": 60}, "end": {"it_is": "a chloride ion", "its_anions": [{"atom": "Cl", "its_metals_(and_how_many_O_each_has)": "Ga at 2.28 Å (4 O)", "Bader_charge_e": -0.68}]}, "end_over_the_start_eV": {"r²SCAN": 0.48, "HSE06": 0.54, "DD-PBE0": 0.53, "HISS": 0.58, "HSE06, relaxed": 0.53}, "barrier's_range_across_methods": {"eV": 0.05, "percent_of_their_mean": 5}, "zero-point_change_eV": 0.02, "rates": {"100 °C": {"prefactor_THz": 12.0, "log10_of_the_rate_per_second": {"r²SCAN": -0.8, "HSE06": -0.8, "DD-PBE0": -0.7, "HISS": -0.2, "HSE06, relaxed": -0.7}, "range_in_decades": 0.6}, "250 °C": {"prefactor_THz": 14.0, "log10_of_the_rate_per_second": {"r²SCAN": 3.2, "HSE06": 3.2, "DD-PBE0": 3.3, "HISS": 3.7, "HSE06, relaxed": 3.3}, "range_in_decades": 0.4}, "400 °C": {"prefactor_THz": 15.0, "log10_of_the_rate_per_second": {"r²SCAN": 5.5, "HSE06": 5.5, "DD-PBE0": 5.6, "HISS": 5.8, "HSE06, relaxed": 5.5}, "range_in_decades": 0.3}}}, {"hop": "Cl moves to another place", "its_move_Å": 2.46, "its_metals": {"kept": "none", "lost": "In", "gained": "Zn2"}, "saddles_on_the_way": 2, "film's_change": {"furthest_move": "Cl by 2.46 Å", "move_over_0.5_Å": "1 Cl, 12 O, 1 In and 1 Zn", "bonds_broken": "3 In–O, 1 Ga–O and 4 Zn–O", "bonds_made": "4 In–O, 2 Ga–O and 5 Zn–O"}, "saddle": {"its_unstable_mode_moves_most": "O", "its_anions": [{"atom": "Cl", "its_metals_(and_how_many_O_each_has)": "Zn at 2.46 Å (3 O), Zn at 2.51 Å (4 O), Zn at 2.70 Å (4 O)", "Bader_charge_e": -0.67}], "moving_O's_metals": "Ga at 1.77 Å (4 O), Zn at 1.92 Å (4 O), In at 2.54 Å (5 O)", "imaginary_wavenumber_cm⁻¹": 155}, "end": {"it_is": "a chloride ion", "its_anions": [{"atom": "Cl", "its_metals_(and_how_many_O_each_has)": "Zn at 2.30 Å (3 O), Zn at 2.78 Å (3 O)", "Bader_charge_e": -0.68}]}, "end_over_the_start_eV": {"r²SCAN": 1.33, "HSE06": 1.26, "DD-PBE0": 1.24, "HISS": 1.22, "HSE06, relaxed": 1.22}, "barrier_eV": {"r²SCAN": 1.88, "HSE06": 1.87, "DD-PBE0": 1.86, "HISS": 1.87, "HSE06, relaxed": 1.87}, "barrier's_range_across_methods": {"eV": 0.02, "percent_of_their_mean": 1}, "zero-point_change_eV": 0.02, "rates": {"100 °C": {"prefactor_THz": 4.2, "log10_of_the_rate_per_second": {"r²SCAN": -12.7, "HSE06": -12.6, "DD-PBE0": -12.5, "HISS": -12.7, "HSE06, relaxed": -12.6}, "range_in_decades": 0.2}, "250 °C": {"prefactor_THz": 5.0, "log10_of_the_rate_per_second": {"r²SCAN": -5.4, "HSE06": -5.3, "DD-PBE0": -5.2, "HISS": -5.3, "HSE06, relaxed": -5.3}, "range_in_decades": 0.2}, "400 °C": {"prefactor_THz": 5.4, "log10_of_the_rate_per_second": {"r²SCAN": -1.3, "HSE06": -1.2, "DD-PBE0": -1.2, "HISS": -1.3, "HSE06, relaxed": -1.3}, "range_in_decades": 0.1}}, "notes": ["Much of the cell rearranges on the way, so its barrier and prefactor may depend strongly on the cell's size."]}], "notes": ["r²SCAN's search also met a minimum 0.59 eV under the start, with the defect 3.0 Å away and 23 of the atoms moved by over 0.5 Å. That may be a gain of the film's own."]}], "note_on_the_runs": "A run of rough relaxations has up to four, with the time of all and the steps of the longest.", "run_times": ["rough r²SCAN relaxations of a search, in our DFT code, 6 runs (169 atoms): 132 to 1,498 s each on 4 vCPUs (AMD EPYC, Intel Xeon).", "rough r²SCAN bands, with their saddles and descents, in our DFT code, 33 runs (169 atoms): 419 to 7,304 s each on 4 vCPUs (AMD EPYC, Intel Xeon).", "r²SCAN saddle search and single point, in our DFT code, 2 runs (169 atoms): 197 to 285 s each on 8 vCPUs (AMD EPYC).", "single points in HSE06, DD-PBE0, HISS, with the search for lower states, in our DFT code, 4 runs (169 atoms): 42 to 75 s each on one H100.", "HSE06 saddle search and single point, in our DFT code, 2 runs (169 atoms): 29 to 34 s each on one H100.", "r²SCAN relaxation and single point, in our DFT code, 2 runs (169 atoms): 153 to 173 s each on 8 vCPUs (AMD EPYC).", "HSE06 relaxation and single point, in our DFT code, 2 runs (169 atoms): 38 to 41 s each on one H100.", "the whole cell's rough r²SCAN force constants, by finite differences, in our DFT code, 3 runs (169 atoms): 195 to 240 s each on one H100."]}